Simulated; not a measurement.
{"material": "amorphous Si₈₉Ta₁₁ oxide", "family": "silicate, aluminate and oxynitride glasses", "design": {"Al": 0, "Mg": 0, "Sr": 0, "La": 0, "Y": 0, "Sc": 0, "Ta": 11, "Ti": 0, "nitrogen": 0}, "nominal_atomic_percent": {"Si": 29.13, "Ta": 3.6, "O": 67.27}, "method": "One small cell of this glass, which a learned potential quenched from the melt. r²SCAN in the DFT code relaxed the atoms without spin, in a cell whose volume the potential had set, and HSE06 was run on the result. A gap lies between a cell's highest filled and lowest empty levels at Γ, so tail and defect states count. The formation energy is from the elements' crystals and O₂ and N₂ molecules, with no correction. The quench is many orders of magnitude faster than any real melt's, and the glass has no hydrogen or pores, so a deposited film may be denser or lighter. This composition may crystallise or unmix when it is really melted.", "check_against_measurements": "None of these values has been checked against measurements.", "atoms_in_the_cell": {"O": 56, "Si": 23, "Ta": 4}, "shows_crystalline_order": false, "formation_energy_ev_per_atom": -2.904, "r2scan_gap_ev": 3.776, "hse06_gap_ev": 4.954, "relaxation": {"converged": true, "steps": 7, "energy_change_ev": -0.124, "largest_force_left_ev_per_angstrom": 0.028}, "structure_from_the_learned_potential": {"cubic_cell_side_angstrom": 10.86, "positions_angstrom": {"O": [[4.863, 3.843, 6.596], [0.449, 10.643, 6.387], [1.28, 2.275, 5.801], [6.549, 5.67, 7.229], [2.416, 3.598, 7.738], [7.39, 3.069, 7.127], [3.623, 9.23, 2.09], [8.896, 3.304, 9.659], [2.503, 7.981, 9.953], [2.34, 6.118, 8.215], [8.331, 5.381, 2.747], [6.805, 4.444, 4.862], [10.332, 9.516, 1.664], [1.212, 10.334, 9.813], [4.854, 3.963, 1.876], [9.535, 5.34, 0.154], [4.76, 7.229, 8.612], [8.81, 3.087, 3.812], [6.687, 1.274, 5.537], [9.215, 5.588, 8.205], [3.877, 2.92, 4.148], [3.834, 5.551, 10.27], [1.417, 1.804, 10.854], [6.194, 9.863, 9.337], [4.619, 7.06, 6.04], [6.344, 10.375, 1.117], [4.851, 0.086, 4.296], [7.01, 5.53, 0.459], [1.242, 0.486, 2.381], [2.81, 5.124, 5.415], [9.626, 0.664, 3.193], [8.455, 2.291, 1.315], [3.531, 6.982, 3.698], [0.534, 1.56, 8.267], [0.906, 8.585, 7.924], [8.449, 9.573, 10.617], [9.479, 1.672, 6.397], [0.435, 5.159, 6.787], [4.827, 6.879, 1.545], [4.552, 1.363, 2.007], [0.259, 9.433, 4.15], [8.742, 7.487, 1.241], [9.934, 0.991, 10.364], [10.685, 8.16, 10.335], [7.726, 0.123, 7.513], [2.06, 7.749, 5.637], [7.364, 1.158, 10.177], [6.764, 8.28, 7.313], [2.482, 2.919, 1.982], [0.459, 4.518, 9.323], [5.712, 8.676, 3.244], [3.953, 1.475, 6.336], [9.144, 5.25, 5.374], [10.826, 2.751, 2.095], [5.287, 10.29, 6.85], [10.016, 7.468, 6.288]], "Si": [[8.684, 1.993, 10.583], [7.868, 1.552, 6.659], [9.853, 5.878, 6.692], [0.233, 1.376, 6.661], [4.393, 7.902, 2.736], [1.279, 1.941, 1.604], [1.109, 8.751, 9.507], [3.349, 6.779, 9.258], [9.56, 8.695, 0.53], [9.407, 2.182, 2.636], [6.546, 9.845, 7.75], [8.28, 4.575, 4.183], [6.402, 4.224, 6.452], [5.179, 0.628, 5.77], [1.418, 4.803, 8.033], [7.094, 10.45, 10.541], [10.823, 10.422, 2.901], [9.715, 4.713, 9.522], [0.581, 0.956, 9.749], [8.449, 5.915, 1.206], [3.24, 6.657, 5.266], [5.682, 7.044, 7.267], [3.952, 2.757, 2.576]], "Ta": [[3.122, 3.199, 5.951], [0.535, 8.77, 6.035], [5.042, 10.434, 2.499], [5.174, 5.334, 0.691]]}}, "structure_relaxed_by_dft": {"cubic_cell_side_angstrom": 10.86, "positions_angstrom": {"O": [[4.869, 3.837, 6.547], [0.39, 10.612, 6.453], [1.286, 2.228, 5.816], [6.55, 5.672, 7.196], [2.419, 3.593, 7.74], [7.399, 3.08, 7.118], [3.604, 9.247, 2.113], [8.892, 3.278, 9.652], [2.524, 8.001, 9.943], [2.351, 6.1, 8.241], [8.351, 5.367, 2.733], [6.826, 4.434, 4.839], [10.354, 9.507, 1.686], [1.184, 10.323, 9.787], [4.845, 3.96, 1.879], [9.505, 5.334, 0.128], [4.767, 7.247, 8.582], [8.861, 3.091, 3.82], [6.697, 1.288, 5.53], [9.207, 5.561, 8.183], [3.807, 2.941, 4.13], [3.885, 5.603, 10.285], [1.473, 1.79, 10.816], [6.226, 9.834, 9.325], [4.629, 7.062, 6.022], [6.322, 10.333, 1.094], [4.849, 0.101, 4.278], [6.985, 5.574, 0.485], [1.243, 0.5, 2.357], [2.811, 5.112, 5.438], [9.642, 0.672, 3.176], [8.419, 2.309, 1.331], [3.474, 6.997, 3.719], [0.477, 1.582, 8.282], [0.881, 8.52, 7.932], [8.477, 9.572, 10.639], [9.476, 1.684, 6.374], [0.446, 5.168, 6.793], [4.813, 6.924, 1.607], [4.507, 1.361, 2.008], [0.284, 9.451, 4.17], [8.754, 7.486, 1.263], [9.962, 1.006, 10.444], [10.707, 8.141, 10.359], [7.732, 0.138, 7.524], [2.06, 7.74, 5.671], [7.387, 1.128, 10.183], [6.775, 8.288, 7.282], [2.461, 2.952, 1.942], [0.447, 4.506, 9.318], [5.683, 8.699, 3.295], [3.954, 1.483, 6.308], [9.162, 5.241, 5.365], [10.813, 2.745, 2.013], [5.305, 10.303, 6.836], [9.999, 7.466, 6.265]], "Si": [[8.687, 1.984, 10.609], [7.876, 1.56, 6.653], [9.86, 5.871, 6.681], [0.219, 1.354, 6.675], [4.362, 7.935, 2.809], [1.281, 1.941, 1.559], [1.107, 8.739, 9.503], [3.366, 6.798, 9.245], [9.588, 8.687, 0.55], [9.421, 2.185, 2.616], [6.558, 9.852, 7.734], [8.302, 4.566, 4.175], [6.404, 4.216, 6.43], [5.198, 0.64, 5.753], [1.417, 4.792, 8.037], [7.111, 10.426, 10.54], [10.846, 10.433, 2.912], [9.704, 4.69, 9.501], [0.577, 0.956, 9.759], [8.452, 5.916, 1.201], [3.232, 6.644, 5.296], [5.697, 7.055, 7.242], [3.912, 2.762, 2.57]], "Ta": [[3.113, 3.18, 5.97], [0.529, 8.753, 6.043], [5.036, 10.437, 2.489], [5.157, 5.379, 0.759]]}}, "run_times": ["a learned potential's quench at 7 K/ps in LAMMPS, 4 melts to a run, 4 runs (400 to 401 atoms): 3,723 to 3,883 s each on 4 vCPUs (AMD EPYC).", "a learned potential's quench of 6 small cells in LAMMPS (79 atoms): 171 s on 4 vCPUs (AMD EPYC).", "r²SCAN relaxation, 6 runs (79 to 83 atoms): 18 to 37 s each on 16 vCPUs (AMD EPYC, Intel Xeon).", "r²SCAN single point, 6 runs (79 to 83 atoms): 6 to 11 s each on 16 vCPUs (AMD EPYC, Intel Xeon).", "HSE06 single point, 6 runs (79 to 83 atoms): 13 to 21 s each on 16 vCPUs (AMD EPYC, Intel Xeon)."]}